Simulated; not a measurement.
{"formula": "Tl3BiO3", "space_group": "P2_1/m", "property": "effective masses", "method": {"name": "r²SCAN+rVV10 without spin–orbit coupling or phonons, as the bare bands' conductivity masses, averaged over each edge's carriers at 300 K", "program": "The DFT code and BoltzTraP2 26.3.1", "known_error": "In our tests against HSE06 with spin–orbit coupling, r²SCAN's mean masses were 8% off for the electrons of 12 semiconductors and 13% off for the holes of nine, which were mostly too light."}, "notes": ["The layers lie in the ab plane.", "A carrier's mass is the harmonic mean over directions.", "The distance to the next band is the least at one k-point, among the states within 0.1 eV of the edge.", "Spin–orbit coupling on its heavy atoms can change the masses markedly.", "Coordinates of k are in the reciprocal axes of the conventional cell.", "The remaining notes are on the crystal's structure and ground state.", "The gap in r²SCAN+rVV10 is typically 20 to 30% too narrow, by our tests."], "values": {"electron_mass_mₑ": 0.26, "electron_masses_by_direction_mₑ": {"along b": 0.16, "at 15° from [101]": 0.28, "at 23° from [10−1]": 0.64}, "electron_mass_within_layers_mₑ": 0.25, "electron_density_of_states_mass_mₑ": 0.49, "effective_density_of_conduction_states_at_300_K_per_cm3": 8.6e+18, "conduction_bottom_at": "near k = (0, 0.47, 0)", "distance_to_the_next_conduction_band_eV": 0.0, "hole_mass_mₑ": 1.3, "hole_masses_by_direction_mₑ": {"at 22° from the normal to the bc plane": 0.77, "along b": 1.5, "at 18° from [10−1]": 3.3}, "hole_mass_within_layers_mₑ": 1.1, "hole_density_of_states_mass_mₑ": 3.6, "effective_density_of_valence_states_at_300_K_per_cm3": 1.7e+20, "valence_top_at": "near k = (0.5, 0.04, −0.5)", "distance_to_the_next_valence_band_eV": 0.25}, "structure": {"cell": {"a": 8.473, "b": 3.55, "c": 9.782, "beta": 92.02}, "sites": [["Tl", "2e", 0.0752, 0.25, 0.3459], ["Tl", "2e", 0.5883, 0.25, 0.8539], ["Tl", "2e", 0.6635, 0.25, 0.3828], ["Bi", "2e", 0.1689, 0.25, 0.9127], ["O", "2e", 0.1448, 0.25, 0.6924], ["O", "2e", 0.6091, 0.25, 0.1232], ["O", "2e", 0.9883, 0.25, 0.1118]], "relaxed_in": "r²SCAN+rVV10", "starting_structure": "a guess, made by putting other elements into another crystal's structure, and relaxing or resizing it with learned potentials"}, "ground_state": {"method": "r²SCAN+rVV10", "program": "dft", "energy_above_hull_meV_per_atom": 16, "magnetic_order": "none"}, "run_times": {"this_property": ["r²SCAN+rVV10 single point with band energies, 6 runs (14 atoms, 40 k-points): from 7 s (bands at 55 k-points) to 21 s (bands at 320 k-points) on 16 vCPUs, summing to 79 s.", "r²SCAN+rVV10 single point with band energies (14 atoms, 40 k-points, bands at 1 k-point): 18 s on 4 vCPUs (Intel Xeon).", "BoltzTraP2, band interpolation and Boltzmann transport (14 atoms, 5 bands, 801 irreducible k-points): 25 s on 4 vCPUs (AMD EPYC).", "Together these used 24 vCPU-minutes."]}}